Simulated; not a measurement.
{"formula": "SrAl2Te4", "space_group": "P4/nbm", "property": "phonon spectrum", "method": {"name": "harmonic phonons by finite displacements in r²SCAN+rVV10", "program": "The DFT code for the forces and phonopy 4.13 for the interpolation, with our own scripts for the force constants and sums", "known_error": "In our tests of r²SCAN on insulators without moments, the highest optical frequency at Γ, without any longitudinal shift, was typically 1.3% from the measured one (91 crystals) and the entropy at 298 K 1.2% (62), with nine in ten within about 6 and 4%, but one soft polar mode was 30% too low."}, "notes": ["The force constants are from frozen waves at 6 distinct wavevectors, on a superlattice that is at least 13 Å across.", "The LO–TO splitting is from Born charges and ε∞ found by perturbation theory with r²SCAN.", "The sums over the modes are given whether or not the crystal survives to each temperature, and leave out anharmonicity and thermal expansion.", "An instability between the calculated wavevectors could be missed, as could a weak one to a uniform strain.", "The Debye temperature is that of a Debye spectrum with the same mean frequency, and can lie far from the usual one, which rests on the sound waves.", "The dispersion's lines are in the reciprocal axes of the conventional cell, and run from Γ up to the wave that doubles the primitive cell. A point with * is interpolated, which is least sure for the lowest branches, and can make a real mode imaginary. At ζ = 0 the longitudinal modes have their shift for that direction.", "The values leave out spin–orbit coupling.", "The remaining notes are on the crystal's structure and ground state.", "The gap in r²SCAN+rVV10 is typically 20 to 30% too narrow, by our tests.", "With spin–orbit coupling a gap in r²SCAN+rVV10 is usually too narrow, so it needn't be nearer the real one than the gap without."], "structure": {"origin_choice": 2, "cell": {"a": 8.291, "c": 6.71}, "sites": [["Sr", "2a", 0.25, 0.25, 0], ["Al", "2c", 0.75, 0.25, 0], ["Al", "2d", 0.75, 0.25, 0.5], ["Te", "8m", 0.077, 0.923, 0.2495]], "relaxed_in": "r²SCAN+rVV10", "starting_structure": "a guess, made by putting other elements into another crystal's structure, and relaxing or resizing it with learned potentials"}, "values": {"has_imaginary_modes": false, "highest_frequency_cm-1": 370, "optical_frequencies_at_gamma_cm-1": [43, 56, 60, 60, 67, 75, 75, 76, 77, 78, 78, 82, 82, 84, 84, 86, 89, 105, 105, 110, 110, 116, 116, 123, 134, 149, 149, 263, 263, 263, 263, 288, 288, 311, 311, 334, 334, 352, 370], "frequencies_at_zone_boundary_cm-1": {"X": [36, 36, 38, 38, 52, 52, 58, 58, 69, 69, 72, 72, 82, 82, 82, 82, 86, 86, 94, 94, 102, 102, 113, 113, 117, 117, 132, 132, 149, 149, 263, 263, 263, 263, 288, 288, 321, 321, 333, 333, 360, 360], "Z": [37, 37, 51, 55, 55, 63, 63, 65, 65, 68, 68, 69, 75, 80, 82, 83, 83, 87, 87, 87, 92, 99, 108, 108, 114, 114, 137, 142, 144, 147, 265, 265, 266, 266, 320, 320, 322, 322, 323, 331, 349, 351], "M": [39, 39, 48, 48, 50, 50, 57, 57, 64, 64, 71, 71, 76, 76, 86, 86, 91, 91, 99, 99, 103, 103, 109, 109, 114, 114, 133, 133, 150, 150, 262, 262, 263, 263, 288, 288, 314, 314, 331, 331, 361, 361], "A": [39, 39, 49, 49, 60, 60, 64, 64, 65, 65, 75, 75, 76, 76, 79, 79, 84, 84, 98, 98, 99, 99, 107, 107, 108, 108, 140, 140, 145, 145, 265, 265, 266, 266, 322, 322, 324, 324, 331, 331, 337, 337], "R": [47, 47, 54, 54, 54, 54, 64, 64, 67, 67, 69, 69, 75, 75, 84, 84, 84, 84, 90, 90, 98, 98, 110, 110, 111, 111, 140, 140, 145, 145, 265, 265, 266, 266, 321, 321, 322, 322, 334, 334, 337, 337]}, "dispersion_cm-1": {"(ζ, 0, 0)": {"ζ = 0": [0, 0, 0, 43, 56, 60, 60, 67, 75, 75, 76, 77, 78, 80, 82, 82, 84, 84, 86, 89, 105, 105, 110, 116, 116, 123, 126, 134, 149, 149, 263, 263, 263, 263, 288, 288, 311, 331, 334, 334, 352, 370], "ζ = 1/4*": [20, 20, 29, 44, 49, 59, 60, 62, 72, 73, 75, 77, 77, 79, 83, 83, 85, 87, 89, 90, 103, 106, 107, 116, 116, 122, 127, 134, 149, 149, 263, 263, 263, 263, 288, 288, 313, 330, 332, 334, 354, 366], "ζ = 1/2": [36, 36, 38, 38, 52, 52, 58, 58, 69, 69, 72, 72, 82, 82, 82, 82, 86, 86, 94, 94, 102, 102, 113, 113, 117, 117, 132, 132, 149, 149, 263, 263, 263, 263, 288, 288, 321, 321, 333, 333, 360, 360]}, "(ζ, ζ, 0)": {"ζ = 0": [0, 0, 0, 43, 56, 60, 60, 67, 75, 75, 76, 77, 78, 80, 82, 82, 84, 84, 86, 89, 105, 105, 110, 116, 116, 123, 126, 134, 149, 149, 263, 263, 263, 263, 288, 288, 311, 331, 334, 334, 352, 370], "ζ = 1/4*": [19, 28, 44, 47, 49, 52, 57, 65, 66, 69, 73, 77, 79, 79, 80, 86, 86, 89, 90, 93, 103, 107, 110, 115, 116, 117, 129, 134, 149, 149, 262, 262, 263, 263, 288, 288, 313, 325, 332, 333, 356, 365], "ζ = 1/2": [39, 39, 48, 48, 50, 50, 57, 57, 64, 64, 71, 71, 76, 76, 86, 86, 91, 91, 99, 99, 103, 103, 109, 109, 114, 114, 133, 133, 150, 150, 262, 262, 263, 263, 288, 288, 314, 314, 331, 331, 361, 361]}, "(0, 0, ζ)": {"ζ = 0": [0, 0, 0, 43, 56, 60, 60, 67, 75, 75, 77, 78, 78, 81, 82, 82, 84, 84, 86, 89, 105, 105, 110, 110, 116, 116, 123, 134, 149, 149, 263, 263, 263, 263, 288, 311, 311, 333, 334, 334, 352, 370], "ζ = 1/4*": [25, 25, 47, 48, 59, 59, 60, 65, 65, 66, 74, 74, 75, 81, 81, 83, 84, 90, 90, 91, 96, 102, 102, 112, 114, 114, 134, 136, 147, 149, 263, 263, 265, 265, 301, 314, 314, 329, 329, 337, 346, 364], "ζ = 1/2": [37, 37, 51, 55, 55, 63, 63, 65, 65, 68, 68, 69, 75, 80, 82, 83, 83, 87, 87, 87, 92, 99, 108, 108, 114, 114, 137, 142, 144, 147, 265, 265, 266, 266, 320, 320, 322, 322, 323, 331, 349, 351]}}, "density_of_states": {"bin_width_cm-1": 20, "percent_of_modes": [0, 3, 11, 18, 16, 12, 4, 5, 0, 0, 0, 0, 0, 10, 2, 4, 9, 3, 1]}, "mean_frequency_cm-1": 149, "mean_frequency_by_element_cm-1": {"Sr": 87, "Al": 279, "Te": 99}, "debye_temperature_of_the_mean_frequency_K": 285, "widest_gap_cm-1": 112, "branch_groups": [{"branches": 30, "range_cm-1": [0, 150], "kinetic_energy_percent": {"Te": 75, "Sr": 20}}, {"branches": 4, "range_cm-1": [262, 266], "kinetic_energy_percent": {"Al": 88, "Te": 12}}, {"branches": 8, "range_cm-1": [288, 370], "kinetic_energy_percent": {"Al": 89, "Te": 11}}], "zero_point_energy_meV_per_atom": 27.6, "vibrational_free_energy_meV_per_atom": {"50 K": 26, "100 K": 20, "200 K": -5, "298 K": -42, "600 K": -196, "1000 K": -460}, "vibrational_entropy_J_per_K_mol_atoms": {"50 K": 7.2, "100 K": 17.1, "200 K": 30.9, "298 K": 40.0, "600 K": 56.9, "1000 K": 69.5}, "isochoric_heat_capacity_J_per_K_mol_atoms": {"50 K": 11.2, "100 K": 17.3, "200 K": 22.0, "298 K": 23.5, "600 K": 24.6, "1000 K": 24.8}, "isochoric_specific_heat_at_298_K_J_per_g_K": 0.252, "mean_on_site_force_constant_N_per_m": {"Sr": 43, "Al": 135, "Te": 100}, "rms_displacement_along_one_axis_at_298_K_Å": {"Sr": 0.133, "Al": 0.112, "Te": 0.113}, "rms_displacement_along_one_axis_at_0_K_Å": {"Sr": 0.05, "Al": 0.054, "Te": 0.042}, "rms_displacement_by_axis_at_298_K_Å": {"Sr": {"c": 0.15, "perpendicular to c": 0.124}, "Al": {"c": 0.096, "perpendicular to c": 0.12}, "Te": {"c": 0.105, "perpendicular to c": 0.117}}}, "ground_state": {"method": "r²SCAN+rVV10", "program": "dft", "energy_above_hull_meV_per_atom": 0, "magnetic_order": "none"}, "notes_on_the_results": {"notes": ["The optical frequencies at Γ are without the shift of the longitudinal modes, which takes none above the highest.", "The zone's boundary is listed only where a wave doubles the cell. The softest mode there has 77% of its kinetic energy on Te and 15% on Sr, and moves the atoms mostly perpendicular to c."]}, "run_times": {"this_property": ["r²SCAN+rVV10 single point (14 atoms, 64 k-points): 20 s on 4 vCPUs (AMD EPYC).", "r²SCAN+rVV10 single point, 35 runs: from 12 s (14 atoms, 64 k-points) to 47 s (28 atoms, 32 k-points) on 16 vCPUs (AMD EPYC), summing to 16 min.", "r²SCAN DFPT permittivity and Born charges with their ground state (14 atoms, 36 k-points, further k-points of its own for the field's response): 38 s on 16 vCPUs (AMD EPYC).", "phonopy, phonon spectrum and thermal properties from given force constants (14 atoms): 2 s on 4 vCPUs (AMD EPYC).", "phonopy, phonon density of states from given force constants (14 atoms): 2 s on 4 vCPUs (AMD EPYC).", "phonopy, phonon dispersion from given force constants (14 atoms): 2 s on 4 vCPUs (AMD EPYC).", "Together these used 4.4 vCPU-hours."]}}